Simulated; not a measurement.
{"series": "Single impacts of Cl at 5 eV on a rearranged form of amorphous SiO₂ with F, along the normal", "what_changes": "the aim", "about": "These values are gathered from the members' own records, and the series may have further members that aren't given here. A pair of members is compared in the methods that have both. The methods disagree on it if two put it in opposite orders, each by more than any stated margin, and it's otherwise too close to tell if one is within that margin. Signs are counted likewise. A percentage is null where the mean size is within the margin. Agreement between methods doesn't show that they're right.", "quantities": [{"quantity": "the share of its energy that the projectile takes away, in %", "methods_and_checks": ["Each value is from one trajectory of a neutral atom into a slab at rest, by Born–Oppenheimer dynamics in VASP in the functional that is named. It hasn't been checked against measurements. The periodic cells are small, which can change what leaves and the damage. Such cells were tested against much larger ones with Ar, on a learned potential. Where either cell lost an atom off its top, both lost as many in about 70%. The counts of broken bonds differed by 28% of their mean. Bonds are judged by distance."], "members": [{"member": "a point 0.1 Å from the highest Si atom", "note": "In r²SCAN: The Cl is reflected, and keeps 0.89 eV (17.7% of its energy). Nothing else leaves within 289 fs. No bond is left broken or new.", "r²SCAN": 17.7}, {"member": "point 1 of an evenly scattered sequence", "note": "In r²SCAN: The Cl is reflected, and keeps 1.17 eV (23.4% of its energy). Nothing else leaves within 412 fs. No bond is left broken or new. Its own record lists a doubt.", "r²SCAN": 23.4}]}, {"quantity": "the projectile's greatest depth beneath the host's highest atom, in Å", "methods_and_checks": ["Each value is from one trajectory of a neutral atom into a slab at rest, by Born–Oppenheimer dynamics in VASP in the functional that is named. It hasn't been checked against measurements."], "members": [{"member": "a point 0.1 Å from the highest Si atom", "r²SCAN": -1.33}, {"member": "point 1 of an evenly scattered sequence", "note": "Its own record lists a doubt.", "r²SCAN": 1.0}]}, {"quantity": "the greatest kinetic energy of any of the slab's atoms, in eV", "methods_and_checks": ["Each value is from one trajectory of a neutral atom into a slab at rest, by Born–Oppenheimer dynamics in VASP in the functional that is named. It hasn't been checked against measurements."], "members": [{"member": "a point 0.1 Å from the highest Si atom", "r²SCAN": 2.27}, {"member": "point 1 of an evenly scattered sequence", "note": "Its own record lists a doubt.", "r²SCAN": 2.77}]}, {"quantity": "the potential energy at the step with the greatest force on the projectile, in eV", "methods_and_checks": ["Single points in VASP on structures from one r²SCAN trajectory for each member, counted from the slab at rest and the projectile far away. All the methods share those structures, and what an impact leaves is partly chance, so their agreement doesn't make a jump between members a trend. No such energy has been checked against a measurement."], "members": [{"member": "a point 0.1 Å from the highest Si atom", "r²SCAN": 1.61, "r²SCAN+rVV10": 1.54, "PBEsol": 1.29, "RPBE": 1.8}, {"member": "point 1 of an evenly scattered sequence", "note": "Its own record lists a doubt.", "r²SCAN": 2.13, "r²SCAN+rVV10": 2.01, "PBEsol": 1.76, "RPBE": 2.38}], "agreement": {"margin": 0.2, "all methods": {"on_each_member's_sign": {"agree": 2, "disagree": 0}, "on_each_pair's_order": {"agree": 1, "disagree": 0}}, "r²SCAN+rVV10 against r²SCAN": {"on_each_member's_sign": {"agree": 2, "disagree": 0}, "on_each_pair's_order": {"agree": 1, "disagree": 0}, "mean_difference": -0.095, "mean_absolute_difference_as_percent_of_the_mean_size": 5.1, "mean_absolute_difference_in_changes_between_members_as_percent_of_their_mean_size": 9.6}, "PBEsol against r²SCAN": {"on_each_member's_sign": {"agree": 2, "disagree": 0}, "on_each_pair's_order": {"agree": 1, "disagree": 0}, "mean_difference": -0.345, "mean_absolute_difference_as_percent_of_the_mean_size": 18.4, "mean_absolute_difference_in_changes_between_members_as_percent_of_their_mean_size": 9.6}, "RPBE against r²SCAN": {"on_each_member's_sign": {"agree": 2, "disagree": 0}, "on_each_pair's_order": {"agree": 1, "disagree": 0}, "mean_difference": 0.22, "mean_absolute_difference_as_percent_of_the_mean_size": 11.8, "mean_absolute_difference_in_changes_between_members_as_percent_of_their_mean_size": 11.5}}}]}